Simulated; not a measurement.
{"material": "C2/m MnPS₃(001) on P6₃/mmc InGaO₃(0001)", "family": "junctions of semiconductors and insulators", "design": {"substrate": "InGaO3", "film": "MnPS3", "fit": 1}, "method": "One abrupt interface between two stoichiometric slabs in vacuum, at 0 K, with the film strained to the substrate. Indices are on the axes of each space group's standard setting. Each crystal was relaxed beforehand in r²SCAN+rVV10 in VASP. The learned potential PET-MAD ranked its faces and endings, and with D3 chose the arrangement, and but for magnetic metals and some other magnets set the film's thinning and inner displacements and each slab's far face, which DFT holds as they are. r²SCAN+rVV10 in our DFT code (PAW, 480 eV, dipole correction) relaxed up to 6 Å on each side of the interface, and the same atoms of each slab alone, for up to three pairs of endings. The values are those of the pair with the highest work of separation less the cost of its two cuts, which is the potential's less what the bare slabs gain in DFT. Band edges are those of the unstrained bulk crystals in HSE06, plus any spin–orbit shift from r²SCAN in VASP, lined up by the atoms' potentials in each slab's middle, and followed to the interface along any field there.", "check_against_measurements": {"summary": "The valence offsets were compared with published measurements on 103 pairs, whatever face was measured, and the conduction offsets on 40, many of them derived from measured gaps. They were 0.91 and 0.93 eV off (root mean square). Half of the valence offsets were within 0.38 eV, but 19 missed by over 1 eV, and the worst by 3.9 eV. Sorted afterwards, those with a face that is said to be made neutral by a partly filled plane, or with a warning of a field, did no better than predicting no change, and those with a gap of over 6 eV were about 1.2 eV off. The work and the dipole are unchecked. About a fifth of the library was added after this comparison: most of its magnets, ordered alloys and semimetals, every crystal of over 24 atoms, and those with Pr, Nd or a noble gas.", "properties": {"valence offset": {"bar": "missed, with a mean error in a change of 0.92 eV, against a bar of 0.35 and 1.76 for predicting no change", "least_change_taken_as_resolved": "0.95 eV"}, "conduction offset": {"bar": "missed, with a mean error in a change of 0.70 eV, against a bar of 0.35 and 1.42 for predicting no change", "least_change_taken_as_resolved": "0.95 eV"}}}, "warnings": ["HSE06 can miss a magnet's gap by over 1 eV. It makes those of iron(III)'s and chromium(III)'s oxides too wide, and those of manganese(II)'s compounds too narrow.", "Nothing tests how far the two crystals would react in time, or whether this interface could be grown. Other faces, endings or oxygen contents can give very different values."], "caution": "Some of these results are doubtful; see the notes after them.", "substrate": {"formula": "InGaO3", "space_group": "P6_3/mmc", "lattice_lengths_A": [3.322, 3.322, 12.027], "face": "(0001)", "cells_in_the_ending": 2, "outer_planes_before_relaxing": "GaO, O₂ at 2.0 Å", "on_the_relaxed_bare_face": "each element's outermost atom lies at a depth of 0.0 Å for O, 0.7 Å for Ga and 3.5 Å for In", "hse06_gap_eV": 3.3, "r2scan_rvv10_gap_without_spin_orbit_coupling_eV": 2.19, "spin_orbit_coupling_included": true, "bare_ionisation_energy_eV": 8.01, "bare_electron_affinity_eV": 4.71}, "film": {"formula": "MnPS3", "space_group": "C2/m", "lattice_lengths_A": [6.027, 10.438, 6.794], "face": "(001)", "cells_in_the_ending": 1, "outer_planes_before_relaxing": "S₃, P at 0.5 Å, Mn₂ at 1.6 Å, P at 2.7 Å", "on_the_relaxed_bare_face": "each element's outermost atom lies at a depth of 0.0 Å for S, 0.6 Å for P and 1.7 Å for Mn", "space_group_note": "The group is that without the spins. The cell was relaxed in a magnetic order of lower symmetry.", "note": "The lattice lengths are the unstrained crystal's, and the bare levels the strained film's.", "hse06_gap_eV": 2.99, "r2scan_rvv10_gap_without_spin_orbit_coupling_eV": 1.91, "spin_orbit_coupling_included": false, "bare_ionisation_energy_eV": 6.48, "bare_electron_affinity_eV": 3.49}, "fit": "2 cells of MnPS₃(001) on 6 of InGaO₃(0001), with [1-10] along [01-10], in 57.3 Å² and 150 atoms; the film is strained by −4.5% and −4.5% in the plane and +5.0% along its normal", "values": {"valence_offset_eV": 1.38, "conduction_offset_eV": 1.07, "work_of_separation_J_per_m2": 0.25, "shortest_distance_across_A": 3.27, "interface_dipole_eV": -0.15, "alignment": "staggered (type II), with the lower conduction edge in InGaO₃ and the higher valence edge in MnPS₃"}, "standard_errors": {}, "definitions": {"valence_offset_eV": "The film's valence edge less the substrate's.", "conduction_offset_eV": "The film's conduction edge less the substrate's.", "work_of_separation_J_per_m2": "The energy to part the interface into two relaxed slabs, with the film still strained.", "shortest_distance_across_A": "The shortest distance between an atom of the substrate and one of the film.", "interface_dipole_eV": "How far joining raises the film's levels against the substrate's, from where a common vacuum level puts them."}, "search": ["the learned potential PET-MAD, with D3's dispersion, relaxed 32 placings, and has a work of separation of 0.26 J/m² for this one", "InGaO₃(0001) is made neutral by a partly filled outer plane, and ends, before relaxing and in 2 cells of its face, in GaO, O₂ at 2.0 Å", "MnPS₃ ends, before relaxing and in one cell of its face, in S₃, P at 0.5 Å, Mn₂ at 1.6 Å, P at 2.7 Å", "the potential has no spin, and was given Mg in place of Mn", "in the search, magnetic MnPS₃ kept its bulk's structure throughout"], "other_endings": [], "bonding": "shortest distance across 3.27 Å (P–O, the film's atom first); contacts within 1.17 times their covalent radii and 0.7 Å of both atoms' shortest: none", "magnetism": ["bulk MnPS₃ is antiferromagnetic, with 4.4 µB on Mn, which came lowest from 10 collinear starts in VASP's r²SCAN before it was relaxed, though another nearly ties with it; longer and non-collinear orders weren't tried, and the real crystal's may differ", "in our DFT code's spheres, which differ from VASP's, its magnetic atoms nearest the interface have 4.2 µB on Mn, against 4.2 µB on Mn at the bare face; inside the slab they have 4.3 µB on Mn", "MnPS₃'s cells are counted as magnetic ones, and its slab's moments needn't cancel", "with spins started as in the bulk, the joined cell has 0.0 µB, and its parts 0.0"], "moments_of_the_structures_atoms_bohr_magnetons": [-0.0, -0.0, -0.0, -0.0, -0.0, -0.0, 0.0, 0.0, -0.0, 0.0, -0.0, -0.0, -0.0, -0.0, -0.0, -0.0, 0.0, 0.0, -0.0, -0.0, -0.0, -0.0, -0.0, -0.0, -0.0, 0.0, 0.0, -0.0, 0.0, 0.0, 0.0, 0.0, -0.0, -0.0, -0.0, -0.0, 0.0, 0.0, -0.0, 0.0, -0.0, -0.0, -0.0, -0.0, -0.0, -0.0, 0.0, 0.0, 0.0, -0.0, 0.0, -0.0, -0.0, -0.0, -0.0, -0.0, 0.0, 0.0, 0.0, -0.0, 0.0, 0.0, -0.0, 0.0, -0.0, -0.0, 0.0, 0.0, -0.0, 0.0, -0.0, -0.0, -0.0, -0.0, -0.0, -0.0, 0.0, 0.0, -0.0, -0.0, -0.0, -0.0, 0.0, 0.0, 0.0, -0.0, 0.0, 0.0, -0.0, -0.0, 0.0, 0.0, -0.0, 0.0, 4.29, -4.29, 0.0, 0.0, -0.0, 0.0, 0.0, -0.0, -0.0, 0.0, 4.29, -4.29, 0.0, 0.0, -0.0, 0.0, 0.0, 0.0, -0.0, -0.0, 4.24, -4.24, -0.0, 0.0, -0.0, -0.0, 0.0, 0.0, -0.0, 0.0, 4.29, -4.29, 0.0, 0.0, -0.0, 0.0, 0.0, -0.0, -0.0, 0.0, 4.29, -4.29, 0.0, 0.0, -0.0, 0.0, 0.0, 0.0, -0.0, 0.0, 4.24, -4.24, 0.0, -0.0, -0.0, 0.0], "structure": {"cell_A": [[-4.982, -2.877, 0.0], [4.982, -8.63, 0.0], [0.0, 0.0, 53.76]], "symbols": "Ga O O O In In O O Ga O Ga O O O In In O O Ga O Ga O O O In In O O O Ga Ga O O O In In O O Ga O Ga O O O In In O O Ga O Ga O O O In In O O O Ga Ga O O O In In O O Ga O Ga O O O In In O O Ga O Ga O O O In In O O O Ga S S S P Mn Mn P S S S S S S P Mn Mn P S S S S S S P Mn Mn P S S S S S S P Mn Mn P S S S S S S P Mn Mn P S S S S S S P Mn Mn P S S S", "substrate_atoms": 90, "positions_from_the_learned_potential_A": [[0.37, -7.46, 8.12], [-0.4, -5.99, 7.42], [1.62, -4.82, 9.99], [0.04, -7.65, 9.9], [3.28, -5.78, 10.94], [0.03, -5.73, 11.1], [-0.01, -3.84, 12.11], [-1.65, -6.7, 12.03], [-0.0, -3.84, 14.02], [-1.66, -8.63, 14.02], [-1.66, -6.71, 14.02], [-0.0, -5.75, 14.02], [-0.0, -3.84, 15.98], [-1.66, -6.71, 15.98], [-1.66, -8.63, 17.03], [-0.0, -5.75, 17.03], [1.66, -4.79, 18.08], [-0.0, -7.67, 18.08], [1.66, -4.79, 20.04], [-1.66, -8.63, 20.04], [-0.0, -7.67, 20.04], [-0.0, -5.75, 20.04], [1.67, -4.79, 21.95], [-0.01, -7.68, 22.04], [3.29, -5.77, 22.95], [0.04, -5.73, 23.12], [0.05, -3.81, 24.08], [-1.71, -6.74, 24.16], [-1.38, -8.46, 26.61], [-2.13, -6.98, 25.91], [-1.29, -4.58, 8.12], [-2.06, -3.11, 7.42], [-0.04, -1.94, 9.99], [-1.62, -4.77, 9.9], [1.62, -2.9, 10.94], [-1.63, -2.86, 11.1], [3.31, -9.59, 12.11], [-3.31, -3.83, 12.03], [-1.66, -0.96, 14.02], [1.66, -2.88, 14.02], [-3.32, -3.84, 14.02], [-1.66, -2.88, 14.02], [-1.66, -0.96, 15.98], [-3.32, -3.84, 15.98], [1.66, -2.88, 17.03], [-1.66, -2.88, 17.03], [-0.0, -1.92, 18.08], [-1.66, -4.79, 18.08], [-0.0, -1.92, 20.04], [1.66, -2.88, 20.04], [-1.66, -4.79, 20.04], [-1.66, -2.88, 20.04], [0.01, -1.91, 21.96], [-1.67, -4.8, 22.04], [1.63, -2.89, 22.95], [-1.62, -2.85, 23.12], [-1.61, -0.93, 24.08], [-3.37, -3.86, 24.16], [-3.04, -5.58, 26.61], [-3.79, -4.1, 25.91], [-2.95, -1.71, 8.12], [1.26, -8.86, 7.42], [3.28, -7.69, 9.99], [1.7, -10.52, 9.9], [4.94, -8.65, 10.94], [1.69, -8.61, 11.1], [1.65, -6.72, 12.11], [0.01, -9.58, 12.03], [1.66, -6.71, 14.02], [0.0, 0.0, 14.02], [-0.0, -9.59, 14.02], [1.66, -8.63, 14.02], [1.66, -6.71, 15.98], [-0.0, -9.59, 15.98], [0.0, 0.0, 17.03], [1.66, -8.63, 17.03], [3.32, -7.67, 18.08], [1.66, -10.55, 18.08], [3.32, -7.67, 20.04], [0.0, 0.0, 20.04], [1.66, -10.55, 20.04], [1.66, -8.63, 20.04], [3.33, -7.67, 21.95], [-3.33, -1.92, 22.04], [-0.03, -0.02, 22.95], [1.7, -8.61, 23.12], [1.71, -6.68, 24.08], [-0.05, -9.62, 24.16], [0.29, -11.34, 26.61], [-0.46, -9.86, 25.91], [0.15, -11.37, 46.34], [-3.09, -5.62, 46.34], [-1.47, -2.67, 46.33], [3.52, -9.43, 45.79], [0.2, -3.67, 44.64], [-3.13, -3.67, 44.64], [3.52, -9.43, 43.49], [-1.47, -4.68, 42.95], [1.9, -10.36, 42.94], [0.15, -1.73, 42.94], [0.15, -3.72, 39.52], [-3.09, -3.72, 39.52], [3.52, -9.4, 39.51], [-1.47, -4.65, 38.97], [0.2, -1.78, 37.82], [1.85, -10.41, 37.82], [-1.47, -4.66, 36.67], [-1.47, -2.78, 36.13], [-3.09, -5.59, 36.12], [0.15, -11.34, 36.12], [0.15, -1.82, 32.69], [-3.09, -1.82, 32.69], [-1.47, -4.63, 32.69], [-1.47, -2.75, 32.15], [0.2, -11.39, 31.0], [-3.13, -5.63, 31.0], [-1.47, -2.76, 29.84], [-1.47, -0.89, 29.31], [-3.09, -3.69, 29.3], [0.15, -3.69, 29.3], [0.15, -5.62, 46.34], [1.9, -8.49, 46.34], [-1.47, -8.42, 46.33], [-1.47, -6.55, 45.79], [0.2, -9.43, 44.64], [1.85, -6.55, 44.64], [-1.47, -6.55, 43.49], [3.52, -7.56, 42.95], [1.9, -4.61, 42.94], [0.15, -7.49, 42.94], [0.15, -9.47, 39.52], [1.9, -6.6, 39.52], [-1.47, -6.52, 39.51], [3.52, -7.53, 38.97], [0.2, -7.53, 37.82], [1.85, -4.65, 37.82], [3.52, -7.53, 36.67], [-1.47, -8.54, 36.13], [1.9, -8.47, 36.12], [0.15, -5.59, 36.12], [0.15, -7.58, 32.69], [1.9, -4.7, 32.69], [3.52, -7.5, 32.69], [-1.47, -8.51, 32.15], [0.2, -5.63, 31.0], [1.85, -8.51, 31.0], [-1.47, -8.51, 29.84], [-1.47, -6.64, 29.31], [1.9, -6.57, 29.3], [0.15, -9.45, 29.3]], "relaxed_positions_A": [[0.37, -7.46, 8.12], [-0.4, -5.99, 7.42], [1.62, -4.82, 9.99], [0.04, -7.65, 9.9], [3.28, -5.78, 10.94], [0.03, -5.73, 11.1], [-0.01, -3.84, 12.11], [-1.65, -6.7, 12.03], [0.0, -3.84, 14.02], [-1.66, -8.63, 14.02], [-1.66, -6.71, 14.02], [0.0, -5.75, 14.02], [0.0, -3.84, 15.98], [-1.66, -6.71, 15.98], [-1.66, -8.63, 17.03], [0.0, -5.75, 17.03], [1.66, -4.79, 18.08], [0.0, -7.67, 18.08], [1.66, -4.79, 20.04], [-1.66, -8.63, 20.04], [0.0, -7.67, 20.04], [0.0, -5.75, 20.04], [1.67, -4.79, 21.95], [-0.0, -7.67, 22.03], [3.3, -5.77, 22.95], [0.04, -5.73, 23.13], [0.05, -3.8, 24.09], [-1.7, -6.74, 24.16], [-1.38, -8.47, 26.6], [-2.14, -6.99, 25.91], [-1.29, -4.58, 8.12], [-2.06, -3.11, 7.42], [-0.04, -1.94, 9.99], [-1.62, -4.77, 9.9], [1.62, -2.9, 10.94], [-1.63, -2.86, 11.1], [3.31, -9.59, 12.11], [-3.31, -3.83, 12.03], [-1.66, -0.96, 14.02], [1.66, -2.88, 14.02], [-3.32, -3.84, 14.02], [-1.66, -2.88, 14.02], [-1.66, -0.96, 15.98], [-3.32, -3.84, 15.98], [1.66, -2.88, 17.03], [-1.66, -2.88, 17.03], [0.0, -1.92, 18.08], [-1.66, -4.79, 18.08], [0.0, -1.92, 20.04], [1.66, -2.88, 20.04], [-1.66, -4.79, 20.04], [-1.66, -2.88, 20.04], [0.01, -1.91, 21.95], [-1.66, -4.8, 22.03], [1.64, -2.89, 22.95], [-1.62, -2.85, 23.13], [-1.61, -0.93, 24.09], [-3.37, -3.86, 24.16], [-3.04, -5.59, 26.59], [-3.8, -4.11, 25.9], [-2.95, -1.71, 8.12], [1.26, -8.86, 7.42], [3.28, -7.69, 9.99], [1.7, -10.52, 9.9], [4.94, -8.65, 10.94], [1.69, -8.61, 11.1], [1.65, -6.72, 12.11], [0.01, -9.58, 12.03], [1.66, -6.71, 14.02], [0.0, 0.0, 14.02], [0.0, -9.59, 14.02], [1.66, -8.63, 14.02], [1.66, -6.71, 15.98], [0.0, -9.59, 15.98], [0.0, 0.0, 17.03], [1.66, -8.63, 17.03], [3.32, -7.67, 18.08], [1.66, -10.55, 18.08], [3.32, -7.67, 20.04], [0.0, 0.0, 20.04], [1.66, -10.55, 20.04], [1.66, -8.63, 20.04], [3.33, -7.67, 21.95], [-3.33, -1.92, 22.03], [-0.03, -0.01, 22.95], [1.7, -8.6, 23.13], [1.71, -6.68, 24.09], [-0.05, -9.61, 24.16], [0.28, -11.35, 26.59], [-0.48, -9.86, 25.91], [0.15, -11.37, 46.19], [-3.09, -5.62, 46.19], [-1.47, -2.67, 46.18], [3.52, -9.43, 45.64], [0.2, -3.68, 44.49], [-3.13, -3.68, 44.49], [3.52, -9.43, 43.34], [-1.47, -4.68, 42.8], [1.9, -10.36, 42.79], [0.15, -1.73, 42.79], [0.15, -3.72, 39.37], [-3.09, -3.72, 39.37], [3.52, -9.4, 39.36], [-1.47, -4.65, 38.82], [0.2, -1.78, 37.67], [1.85, -10.41, 37.67], [-1.47, -4.66, 36.52], [-1.47, -2.79, 35.98], [-3.09, -5.59, 35.97], [0.15, -11.34, 35.97], [0.21, -1.79, 32.68], [-3.14, -1.79, 32.68], [-1.47, -4.69, 32.67], [-1.47, -2.76, 32.12], [0.2, -11.39, 31.0], [-3.13, -5.64, 31.0], [-1.47, -2.76, 29.9], [-1.47, -0.83, 29.32], [-3.14, -3.72, 29.34], [0.2, -3.72, 29.32], [0.15, -5.62, 46.19], [1.9, -8.49, 46.19], [-1.47, -8.42, 46.18], [-1.47, -6.55, 45.64], [0.2, -9.43, 44.49], [1.85, -6.55, 44.49], [-1.47, -6.56, 43.34], [3.52, -7.56, 42.8], [1.9, -4.61, 42.79], [0.15, -7.49, 42.79], [0.15, -9.47, 39.37], [1.9, -6.6, 39.37], [-1.47, -6.52, 39.36], [3.52, -7.53, 38.82], [0.2, -7.53, 37.67], [1.85, -4.66, 37.67], [3.52, -7.53, 36.52], [-1.47, -8.54, 35.98], [1.9, -8.47, 35.97], [0.15, -5.59, 35.97], [0.2, -7.55, 32.67], [1.85, -4.67, 32.67], [3.52, -7.56, 32.66], [-1.47, -8.51, 32.1], [0.2, -5.63, 31.0], [1.85, -8.51, 31.0], [-1.47, -8.51, 29.87], [-1.47, -6.57, 29.32], [1.84, -6.6, 29.32], [0.21, -9.48, 29.32]], "largest_force_eV_per_A": 0.024}, "notes_on_the_results": {"warnings": ["InGaO₃'s bare levels, and so the dipole, are those of its partly filled plane, and may be far from a real surface's. So may the line-up, where the crystals hardly bond.", "In the slab of MnPS₃, the elements' potentials have shifted from the bulk's by amounts that differ by 0.35 eV, and their mean places its edges."]}, "run_times": ["structure search with the learned potential PET-MAD and D3 (150 atoms): 385 s on 16 vCPUs (AMD EPYC).", "r²SCAN+rVV10 potentials and edges of a bulk crystal in our DFT code, 2 runs (10 atoms): 6 to 22 s each on 16 vCPUs (AMD EPYC).", "HSE06 band edges of a bulk crystal in our DFT code, 2 runs (10 atoms): 8 to 52 s each on 16 vCPUs (AMD EPYC).", "r²SCAN+rVV10 relaxation of a slab in our DFT code, 3 runs (60 to 150 atoms): 158 to 729 s each on 16 vCPUs (Intel Xeon).", "r²SCAN+rVV10 single point of a slab in our DFT code, 3 runs (60 to 150 atoms): 37 to 238 s each on 16 vCPUs (AMD EPYC, Intel Xeon)."]}